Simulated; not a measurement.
{"series": "Wet etching by NH₂O⁻, with 3 further water molecules: Si(OSiH₃)–OSiH₃, with OH or F on the centre", "what_changes": "the number of F groups on the centre", "about": "These values are gathered from the members' own records, and the series may have further members that aren't given here. A pair of members is compared in the methods that have both. The methods disagree on it if two put it in opposite orders, each by more than any stated margin, and it's otherwise too close to tell if one is within that margin. Signs are counted likewise. A percentage is null where the mean size is within the margin. Agreement between methods doesn't show that they're right.", "quantities": [{"quantity": "the free-energy barrier at 25 °C, in kJ/mol, as the largest rise from the separate reactants, their complex or an intermediate", "methods_and_checks": ["Each cluster is a free molecule, whose name gives the bond that breaks after a dash, or as atoms 1 and 2 of its SMILES, and one step's rate isn't a film's etch rate. The functionals' values are def2-TZVPD single points by PySCF 2.15.1, in SMD water unless another continuum is named, on B3LYP-D4's structures, which a learned potential proposed, and with B3LYP-D4's vibrations. Any CCSD(T) is Psi4 1.11's DLPNO, with MP2's correction to the basis limit and ωB97M-V's solvation. The separate reactants are the cluster alone, and the etchant with its waters, each at 1 mol/L but for water, which is pure. Every method's barrier is along the path whose top is the lowest found by ωB97M-V, though it may start from a minimum beside that path, and every method's highest free energy is on that same path, which needn't be the lowest by the other methods. These calculations missed their check against measurements. ωB97M-V's barriers are 13 kJ/mol (17%) off on average for molecules in water, and order 49 of 53 clearly different pairs rightly, but its differences are about as far off as the measured ones are large. Against films' etch rates it's 27 kJ/mol (30%) off for Si, Ge and their compounds, and 44 (54%) too low for metals' oxides. It orders only 24 of 35 clear pairs of films rightly, and wrongly makes nitride faster than silica in dilute HF, and Ge slower than Si in H₂O₂."], "members": [{"member": "Si(OSiH₃)(OH)₂–OSiH₃", "note": "Associative.", "ωB97M-V": 58.1, "PBE0-D3(BJ)": 66.2, "r²SCAN-D4": 62.1, "LC-ωPBE-D3(BJ)": 64.8, "ωB97M-V in C-PCM": 59.4}, {"member": "Si(OSiH₃)F₂–OSiH₃", "note": "Associative.", "ωB97M-V": 70.0, "PBE0-D3(BJ)": 66.3, "r²SCAN-D4": 61.7, "LC-ωPBE-D3(BJ)": 67.3, "ωB97M-V in C-PCM": 75.9}], "agreement": {"margin": 4.0, "all methods": {"on_each_member's_sign": {"agree": 2, "disagree": 0}, "on_each_pair's_order": {"agree": 0, "disagree": 0, "too_close_to_tell": 1}}, "PBE0-D3(BJ) against ωB97M-V": {"on_each_member's_sign": {"agree": 2, "disagree": 0}, "on_each_pair's_order": {"agree": 0, "disagree": 0, "too_close_to_tell": 1}, "mean_difference": 2.2, "mean_absolute_difference_as_percent_of_the_mean_size": 9.2, "mean_absolute_difference_in_changes_between_members_as_percent_of_their_mean_size": 99.2}, "r²SCAN-D4 against ωB97M-V": {"on_each_member's_sign": {"agree": 2, "disagree": 0}, "on_each_pair's_order": {"agree": 0, "disagree": 0, "too_close_to_tell": 1}, "mean_difference": -2.15, "mean_absolute_difference_as_percent_of_the_mean_size": 9.6, "mean_absolute_difference_in_changes_between_members_as_percent_of_their_mean_size": 103.4}, "LC-ωPBE-D3(BJ) against ωB97M-V": {"on_each_member's_sign": {"agree": 2, "disagree": 0}, "on_each_pair's_order": {"agree": 0, "disagree": 0, "too_close_to_tell": 1}, "mean_difference": 2.0, "mean_absolute_difference_as_percent_of_the_mean_size": 7.3, "mean_absolute_difference_in_changes_between_members_as_percent_of_their_mean_size": 79.0}, "ωB97M-V in C-PCM against ωB97M-V": {"on_each_member's_sign": {"agree": 2, "disagree": 0}, "on_each_pair's_order": {"agree": 1, "disagree": 0}, "mean_difference": 3.6, "mean_absolute_difference_as_percent_of_the_mean_size": 5.6, "mean_absolute_difference_in_changes_between_members_as_percent_of_their_mean_size": 38.7}}}, {"quantity": "the path's highest free energy above the separate reactants at 25 °C, in kJ/mol", "methods_and_checks": ["Each cluster is a free molecule, whose name gives the bond that breaks after a dash, or as atoms 1 and 2 of its SMILES, and one step's rate isn't a film's etch rate. The functionals' values are def2-TZVPD single points by PySCF 2.15.1, in SMD water unless another continuum is named, on B3LYP-D4's structures, which a learned potential proposed, and with B3LYP-D4's vibrations. Any CCSD(T) is Psi4 1.11's DLPNO, with MP2's correction to the basis limit and ωB97M-V's solvation. The separate reactants are the cluster alone, and the etchant with its waters, each at 1 mol/L but for water, which is pure. Every method's barrier is along the path whose top is the lowest found by ωB97M-V, though it may start from a minimum beside that path, and every method's highest free energy is on that same path, which needn't be the lowest by the other methods. These calculations missed their check against measurements. ωB97M-V's barriers are 13 kJ/mol (17%) off on average for molecules in water, and order 49 of 53 clearly different pairs rightly, but its differences are about as far off as the measured ones are large. Against films' etch rates it's 27 kJ/mol (30%) off for Si, Ge and their compounds, and 44 (54%) too low for metals' oxides. It orders only 24 of 35 clear pairs of films rightly, and wrongly makes nitride faster than silica in dilute HF, and Ge slower than Si in H₂O₂."], "members": [{"member": "Si(OSiH₃)(OH)₂–OSiH₃", "ωB97M-V": 36.8, "PBE0-D3(BJ)": 42.4, "r²SCAN-D4": 36.6, "LC-ωPBE-D3(BJ)": 46.0, "ωB97M-V in C-PCM": 33.3}, {"member": "Si(OSiH₃)F₂–OSiH₃", "ωB97M-V": 34.6, "PBE0-D3(BJ)": 39.8, "r²SCAN-D4": 33.2, "LC-ωPBE-D3(BJ)": 40.0, "ωB97M-V in C-PCM": 34.5}], "agreement": {"margin": 4.0, "all methods": {"on_each_member's_sign": {"agree": 2, "disagree": 0}, "on_each_pair's_order": {"agree": 0, "disagree": 0, "too_close_to_tell": 1}}, "PBE0-D3(BJ) against ωB97M-V": {"on_each_member's_sign": {"agree": 2, "disagree": 0}, "on_each_pair's_order": {"agree": 0, "disagree": 0, "too_close_to_tell": 1}, "mean_difference": 5.4, "mean_absolute_difference_as_percent_of_the_mean_size": 15.1, "mean_absolute_difference_in_changes_between_members_as_percent_of_their_mean_size": null}, "r²SCAN-D4 against ωB97M-V": {"on_each_member's_sign": {"agree": 2, "disagree": 0}, "on_each_pair's_order": {"agree": 0, "disagree": 0, "too_close_to_tell": 1}, "mean_difference": -0.8, "mean_absolute_difference_as_percent_of_the_mean_size": 2.2, "mean_absolute_difference_in_changes_between_members_as_percent_of_their_mean_size": null}, "LC-ωPBE-D3(BJ) against ωB97M-V": {"on_each_member's_sign": {"agree": 2, "disagree": 0}, "on_each_pair's_order": {"agree": 0, "disagree": 0, "too_close_to_tell": 1}, "mean_difference": 7.3, "mean_absolute_difference_as_percent_of_the_mean_size": 20.4, "mean_absolute_difference_in_changes_between_members_as_percent_of_their_mean_size": null}, "ωB97M-V in C-PCM against ωB97M-V": {"on_each_member's_sign": {"agree": 2, "disagree": 0}, "on_each_pair's_order": {"agree": 0, "disagree": 0, "too_close_to_tell": 1}, "mean_difference": -1.8, "mean_absolute_difference_as_percent_of_the_mean_size": 5.0, "mean_absolute_difference_in_changes_between_members_as_percent_of_their_mean_size": null}}}]}